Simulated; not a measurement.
{"formula": "Mg3Zr2Ga3", "space_group": "Pmmm", "property": "Bader charges", "method": {"name": "r²SCAN, with Bader's analysis of the density", "program": "our DFT code", "known_error": "In our tests on over 100 crystals, our DFT code's and VASP's mean charges of an element differed by 0.01 e in the median, and by about 0.3 e at most, in perchlorates, where our DFT code's match a calculation with all the electrons."}, "notes": ["Sites are numbered by element in the order of the structure's list, and are given only where an element's atoms differ by 0.05 e or more.", "A Bader charge is not an oxidation state: in a salt it's usually smaller, and in an alloy it also counts how the atoms share the space.", "Our own script averages the atoms' charges, and gives any maximum of the density on a bond between two like atoms of a non-metal or metalloid to those atoms.", "Electrons between the atoms, as in an electride, count as an atom's unless the density has a maximum there."], "values": {"mean_charges_e": {"Mg": 1.22, "Zr": 0.63, "Ga": -1.64}, "charges_of_unlike_sites_e": {"Mg1": 0.77, "Mg2": 1.49, "Mg3": 1.41, "Ga1": -1.28, "Ga2": -1.82}, "mean_basin_volumes_Å3": {"Mg": 8.4, "Zr": 20.6, "Ga": 27.5}}, "structure": {"cell": {"a": 4.038, "b": 4.242, "c": 8.689}, "sites": [["Mg", "1a", 0, 0, 0], ["Mg", "1c", 0, 0, 0.5], ["Mg", "1f", 0.5, 0.5, 0], ["Zr", "2r", 0, 0.5, 0.2641], ["Ga", "1h", 0.5, 0.5, 0.5], ["Ga", "2s", 0.5, 0, 0.2467]], "relaxed_in": "r²SCAN", "starting_structure": "a guess, made by putting other elements into another crystal's structure, and relaxing or resizing it with learned potentials"}, "ground_state": {"method": "r²SCAN", "program": "our DFT code", "energy_above_hull_meV_per_atom": 24, "magnetic_order": "none"}, "run_times": {"this_property": ["Our DFT code, r²SCAN single point with Bader charges (8 atoms, 576 k-points): 28 s on 4 vCPUs (AMD EPYC)."]}}